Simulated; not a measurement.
{"formula": "Pt2SnSe6", "space_group": "C2/m", "property": "phonon spectrum", "method": {"name": "harmonic phonons by finite displacements in r²SCAN+rVV10", "program": "The DFT code for the forces and phonopy 4.13 for the interpolation, with our own scripts for the force constants and sums", "known_error": "In our tests of r²SCAN on insulators without moments, the highest optical frequency at Γ, without any longitudinal shift, was typically 1.3% from the measured one (91 crystals) and the entropy at 298 K 1.2% (62), with nine in ten within about 6 and 4%, but one soft polar mode was 30% too low."}, "notes": ["The force constants are from frozen waves at 6 distinct wavevectors, on a superlattice that is at least 7 Å across.", "The LO–TO splitting is from Born charges and ε∞ found by perturbation theory with r²SCAN.", "The sums over the modes are given whether or not the crystal survives to each temperature, and leave out anharmonicity and thermal expansion.", "An instability between the calculated wavevectors could be missed, as could a weak one to a uniform strain.", "The Debye temperature is that of a Debye spectrum with the same mean frequency, and can lie far from the usual one, which rests on the sound waves.", "The dispersion's lines are in the reciprocal axes of the conventional cell, and run from Γ up to the wave that doubles the primitive cell. A point with * is interpolated, which is least sure for the lowest branches, and can make a real mode imaginary. At ζ = 0 the longitudinal modes have their shift for that direction. On a superlattice under 10 Å across, a low mode with * can be off by half or more, as one was in our test of HfVGe.", "Wavevectors q are in the reciprocal axes of the conventional cell.", "The values leave out spin–orbit coupling."], "caution": "Some of these results are doubtful; see the notes after them.", "values": {"has_imaginary_modes": false, "highest_frequency_cm-1": 240, "optical_frequencies_at_gamma_cm-1": [64, 70, 72, 81, 124, 125, 134, 160, 166, 175, 175, 176, 184, 190, 193, 198, 205, 207, 214, 215, 222, 223, 224, 238], "frequencies_at_zone_boundary_cm-1": {"q = (1, 0, 1/2)": [21, 22, 39, 61, 66, 74, 82, 122, 122, 133, 160, 164, 174, 174, 177, 184, 193, 193, 199, 204, 211, 213, 217, 220, 222, 226, 240], "q = (0, 0, 1/2)": [25, 30, 40, 44, 65, 76, 89, 92, 131, 152, 153, 163, 172, 175, 185, 186, 189, 199, 203, 204, 208, 213, 214, 224, 225, 231, 231], "q = (1, 0, 0)": [37, 39, 45, 48, 65, 76, 85, 94, 130, 151, 151, 163, 172, 175, 183, 186, 189, 200, 202, 202, 212, 213, 215, 223, 224, 229, 232], "q = (1/2, 1/2, 1/2)": [63, 80, 86, 94, 102, 112, 134, 143, 150, 151, 161, 168, 172, 174, 180, 186, 186, 192, 200, 200, 205, 209, 212, 217, 218, 220, 228], "q = (1/2, 1/2, 0)": [64, 82, 83, 95, 102, 111, 132, 145, 151, 153, 156, 169, 172, 173, 180, 187, 187, 192, 199, 200, 203, 209, 214, 216, 217, 222, 227]}, "dispersion_cm-1": {"(ζ, 0, 0)": {"ζ = 0": [0, 0, 0, 64, 70, 72, 81, 125, 125, 134, 160, 166, 175, 175, 176, 184, 193, 194, 198, 205, 207, 214, 215, 222, 224, 230, 238], "ζ = 1/2*": [23, 26, 40, 47, 62, 82, 89, 98, 132, 144, 158, 161, 173, 175, 181, 185, 192, 197, 198, 205, 210, 214, 215, 222, 224, 229, 236], "ζ = 1": [37, 39, 45, 48, 65, 76, 85, 94, 130, 151, 151, 163, 172, 175, 183, 186, 189, 200, 202, 202, 212, 213, 215, 223, 224, 229, 232]}, "(0, ζ, 0)": {"ζ = 0": [0, 0, 0, 64, 70, 75, 81, 124, 125, 134, 166, 169, 175, 175, 176, 184, 190, 193, 198, 205, 207, 214, 222, 222, 223, 224, 238], "ζ = 1/2*": [65, 82, 83, 96, 100, 111, 134, 145, 146, 153, 159, 169, 170, 173, 182, 186, 187, 192, 199, 201, 203, 209, 213, 216, 216, 222, 227], "ζ = 1": [37, 39, 45, 48, 65, 76, 85, 94, 130, 151, 151, 163, 172, 175, 183, 186, 189, 200, 202, 202, 212, 213, 215, 223, 224, 229, 232]}, "(0, 0, ζ)": {"ζ = 0": [0, 0, 0, 64, 70, 72, 81, 125, 129, 134, 160, 166, 175, 175, 179, 184, 193, 196, 198, 205, 207, 214, 215, 222, 224, 232, 238], "ζ = 1/4*": [11, 22, 36, 47, 60, 83, 88, 102, 133, 144, 159, 161, 174, 175, 183, 186, 191, 197, 200, 205, 207, 214, 214, 222, 224, 232, 235], "ζ = 1/2": [25, 30, 40, 44, 65, 76, 89, 92, 131, 152, 153, 163, 172, 175, 185, 186, 189, 199, 203, 204, 208, 213, 214, 224, 225, 231, 231]}}, "density_of_states": {"bin_width_cm-1": 20, "percent_of_modes": [0, 2, 5, 6, 8, 4, 6, 9, 14, 16, 18, 11, 0]}, "mean_frequency_cm-1": 159, "mean_frequency_by_element_cm-1": {"Pt": 148, "Sn": 137, "Se": 167}, "debye_temperature_of_the_mean_frequency_K": 305, "widest_gap_cm-1": 0, "zero_point_energy_meV_per_atom": 29.6, "vibrational_free_energy_meV_per_atom": {"50 K": 29, "100 K": 25, "200 K": 5, "298 K": -26, "600 K": -163, "1000 K": -405}, "vibrational_entropy_J_per_K_mol_atoms": {"50 K": 3.8, "100 K": 11.8, "200 K": 25.4, "298 K": 34.6, "600 K": 51.5, "1000 K": 64.1}, "isochoric_heat_capacity_J_per_K_mol_atoms": {"50 K": 7.1, "100 K": 16.2, "200 K": 22.1, "298 K": 23.6, "600 K": 24.6, "1000 K": 24.8}, "isochoric_specific_heat_at_298_K_J_per_g_K": 0.216, "mean_on_site_force_constant_N_per_m": {"Pt": 304, "Sn": 158, "Se": 141}, "rms_displacement_along_one_axis_at_298_K_Å": {"Pt": 0.076, "Sn": 0.096, "Se": 0.089}, "rms_displacement_along_one_axis_at_0_K_Å": {"Pt": 0.029, "Sn": 0.037, "Se": 0.04}, "rms_displacement_by_axis_at_298_K_Å": {"Pt": {"a": 0.091, "b": 0.065, "c": 0.078}, "Sn": {"a": 0.122, "b": 0.079, "c": 0.093}, "Se": {"a": 0.096, "b": 0.084, "c": 0.091}}}, "structure": {"cell": {"a": 11.86, "b": 3.745, "c": 10.378, "beta": 113.6}, "sites": [["Pt", "4i", 0.3312, 0, 0.6642], ["Sn", "2a", 0, 0, 0], ["Se", "4i", 0.0136, 0, 0.2655], ["Se", "4i", 0.3229, 0, 0.4195], ["Se", "4i", 0.3217, 0, 0.9018]], "relaxed_in": "r²SCAN+rVV10", "starting_structure": "a guess, made by putting other elements into another crystal's structure, and relaxing or resizing it with learned potentials"}, "ground_state": {"method": "r²SCAN+rVV10", "program": "dft", "energy_above_hull_meV_per_atom": 1, "magnetic_order": "none"}, "notes_on_the_results": {"notes": ["The optical frequencies at Γ are without the shift of the longitudinal modes, which takes none above the highest.", "The zone's boundary is listed only where a wave doubles the cell. The softest mode there has 47% of its kinetic energy on Se, 40% on Pt and 13% on Sn, and moves the atoms mostly along b.", "The spectrum has no gap wider than 6 cm⁻¹.", "The displacements are rough, since they rest on long waves that slide layers, chains or molecules past one another.", "The remaining notes are on the crystal's structure and ground state.", "At its size, the gap in r²SCAN+rVV10 is typically 20 to 40% too narrow, by our tests, and can be under half the real one."]}, "run_times": {"this_property": ["r²SCAN+rVV10 single point, 81 runs: from 13 s (9 atoms, 288 k-points) to 61 s (18 atoms, 144 k-points) on 16 vCPUs (AMD EPYC), summing to 49 min.", "r²SCAN DFPT permittivity and Born charges with their ground state (9 atoms, 120 k-points, further k-points of its own for the field's response): 74 s on 16 vCPUs (AMD EPYC).", "phonopy, phonon spectrum and thermal properties from given force constants (9 atoms): 4 s on 4 vCPUs (AMD EPYC).", "phonopy, phonon density of states from given force constants (9 atoms): 3 s on 4 vCPUs (AMD EPYC).", "phonopy, phonon dispersion from given force constants (9 atoms): 2 s on 4 vCPUs (AMD EPYC).", "Together these used 13 vCPU-hours."]}}